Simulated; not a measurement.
{"formula": "Rb3(SO4)F", "space_group": "I4/mcm", "property": "effective masses", "method": {"name": "r²SCAN without spin–orbit coupling or phonons, as the bare bands' conductivity masses, averaged over each edge's carriers at 300 K", "program": "The DFT code and BoltzTraP2 26.3.1", "known_error": "We have no test on bands as narrow as its holes', whose masses depend strongly on the functional, and whose real carriers often hop as small polarons, while in our tests the electrons' masses of 12 semiconductors were 8% off HSE06's."}, "notes": ["A carrier's mass is the harmonic mean over directions.", "The distance to the next band is the least at one k-point, among the states within 0.1 eV of the edge.", "Coordinates of k are in the reciprocal axes of the conventional cell.", "The remaining notes are on the crystal's structure and ground state.", "The gap in r²SCAN is typically 20 to 30% too narrow, by our tests."], "values": {"electron_mass_mₑ": 0.47, "electron_masses_by_direction_mₑ": {"in the ab plane": 0.47, "along c": 0.45}, "electron_density_of_states_mass_mₑ": 0.46, "effective_density_of_conduction_states_at_300_K_per_cm3": 7.9e+18, "conduction_bottom_at": "Γ", "distance_to_the_next_conduction_band_eV": 1.96, "hole_mass_mₑ": 6.6, "hole_masses_by_direction_mₑ": {"in the ab plane": 5.0, "along c": 21}, "hole_density_of_states_mass_mₑ": 14, "effective_density_of_valence_states_at_300_K_per_cm3": 1.4e+21, "valence_top_at": "zone-boundary point k = (0.5, 0.5, 0)", "distance_to_the_next_valence_band_eV": 0.0}, "structure": {"cell": {"a": 7.583, "c": 11.324}, "sites": [["Rb", "4a", 0, 0, 0.25], ["Rb", "8h", 0.1898, 0.6898, 0], ["S", "4b", 0, 0.5, 0.25], ["O", "16l", 0.1129, 0.6129, 0.3262], ["F", "4c", 0, 0, 0]], "relaxed_in": "r²SCAN", "starting_structure": "a guess, made by putting other elements into another crystal's structure, and relaxing or resizing it with learned potentials"}, "ground_state": {"method": "r²SCAN", "program": "dft", "energy_above_hull_meV_per_atom": 0, "magnetic_order": "none"}, "run_times": {"this_property": ["r²SCAN single point with band energies, 2 runs (18 atoms, 3×3×3 k-mesh): 4 s (bands at 1 k-point) and 17 s (bands at 27 k-points) on 4 vCPUs.", "r²SCAN single point with band energies, 4 runs (18 atoms, 3×3×3 k-mesh): from 6 s (bands at 195 k-points) to 19 s (bands at 320 k-points) on 16 vCPUs, summing to 59 s.", "BoltzTraP2, band interpolation and Boltzmann transport (18 atoms, 7 bands, 347 irreducible k-points): 5 s on 4 vCPUs (Intel Xeon).", "Together these used 17 vCPU-minutes."]}}